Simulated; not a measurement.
{"formula": "AlTa4S8", "space_group": "F-43m", "property": "orbital make-up of the electronic states", "method": {"name": "r²SCAN, with Löwdin's projections of the states", "program": "our DFT code", "known_error": "In our tests on 61 crystals, our DFT code and VASP agreed within 0.05 eV on a centre and 1 point on a share nine times in ten, but another choice of orbitals often changes a share by 10 to 60% of itself, and typically moves a centre by 0.1 eV, or by 0.3 for an early metal's d and 0.7 for a metal's p."}, "notes": ["Our DFT code projects the states on free atoms' orbitals, made orthogonal by Löwdin's method, and our own script averages over energy, so counts and shares are approximate.", "A shell's centre is the mean energy of the middle 80% of its filled states, over all its element's atoms, and its marks are the means around their 10% and 90% points. Its count includes its share of the bonds, so a formally empty shell has one too.", "Energies are from the Fermi level, and states are counted down to −17 eV. A shell may have gaps between its marks, so its centre is a mean and needn't be a level. Weight in a distant band can pull a mark far out, and the centre too.", "Densities of states are of both spins, and are converged to about 5%, except beside narrow peaks and in dips. Those at the Fermi level are averaged over about 0.1 eV, so beside a steep edge they take in its tail.", "The rest of the states lies in shells that aren't named, such as most elements' outer s, or in no orbital, as between the atoms. Most metals' empty p shells aren't projected on, so their neighbours' counts and shares take in part of that weight.", "These states are calculated without spin–orbit coupling, which would split Ta 5d."], "caution": "The crystal's structure or ground state is in some doubt; see the notes after the results.", "values": {"filled_shells": {"Al 3p": {"electrons_per_atom": 1.6, "centre_eV": null, "lower_mark_eV": null, "upper_mark_eV": -3.5}, "Ta 5d": {"electrons_per_atom": 3.9, "centre_eV": null, "lower_mark_eV": null, "upper_mark_eV": -0.7}, "S 3p": {"electrons_per_atom": 4.5, "centre_eV": -4.54, "lower_mark_eV": -6.7, "upper_mark_eV": -2.7}}, "states_at_the_fermi_level_per_eV_per_atom": 0.43, "mean_states_per_eV_per_atom_in_ranges_from_the_fermi_level": {"−1.5 to 0 eV": 0.27, "−0.3 to 0 eV": 0.24, "0 to 0.3 eV": 0.75, "0 to 1.5 eV": 0.26}, "shares_at_the_fermi_level_percent": {"Ta 5d": 80, "S 3p": 13, "Al 3p": 2, "the rest": 6}, "states_at_the_fermi_level_per_eV_per_atom_of_its_element": {"Al 3p": 0.094, "Ta 5d": 1.11, "S 3p": 0.087}}, "structure": {"cell": {"a": 9.977}, "sites": [["Al", "4a", 0, 0, 0], ["Ta", "16e", 0.3952, 0.3952, 0.3952], ["S", "16e", 0.1323, 0.1323, 0.1323], ["S", "16e", 0.6326, 0.6326, 0.6326]], "relaxed_in": "r²SCAN", "starting_structure": "a guess, made by putting other elements into another crystal's structure, and relaxing or resizing it with learned potentials"}, "ground_state": {"method": "r²SCAN", "program": "our DFT code", "energy_above_hull_meV_per_atom": 45, "magnetic_order": "none"}, "notes_on_the_results": {"notes": ["Part of Al 3p lies far down, among the s bands, which pull its lower mark down to −14.7 eV, and can pull its centre too, which comes out at −8.62 eV, so neither is given as a value.", "Part of Ta 5d lies far down, among the s bands, which pull its lower mark down to −9.9 eV, and can pull its centre too, which comes out at −3.76 eV, so neither is given as a value.", "Within 1.5 eV of the Fermi level the density of states, per eV and atom and averaged over about 0.1 eV, is highest (1.04) at +0.30 eV. It stays above half of that from +0.08 to +0.47 eV. Unaveraged, it is under 0.002, as in a gap or a very light band, from about +0.52 to +1.52 eV.", "The remaining notes are on the crystal's structure and ground state.", "The crystal lies 45 meV per atom above another structure of this formula, one built by analogy with a form of MnTa₄S₈, in space group P6_3/mmc."]}, "run_times": {"this_property": ["Our DFT code, r²SCAN single point with density of states (13 atoms, 6×6×6 k-mesh, 12×12×12 k-mesh for the density of states): 23 s on 16 vCPUs (Intel Xeon)."]}}